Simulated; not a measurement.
{"material": "Pnma Pt₂Ge₃(100) on P-4m2 CdZnTe₂(100) [zincblende (110)]", "family": "metals on semiconductors and insulators", "design": {"substrate": "CdZnTe2", "film": "Pt2Ge3", "fit": 1}, "method": "One abrupt interface between two stoichiometric slabs in vacuum, at 0 K, with the film strained to the substrate. Indices are on the axes of each space group's standard setting. Each crystal was relaxed beforehand in r²SCAN+rVV10 in VASP. The learned potential PET-MAD ranked its faces and endings, and with D3 chose the arrangement, and but for magnetic metals and some other magnets set the film's thinning and inner displacements and each slab's far face, which DFT holds as they are. r²SCAN+rVV10 in our DFT code (PAW, 480 eV, dipole correction) relaxed up to 6 Å on each side of the interface, and the same atoms of each slab alone, for up to three pairs of endings. The values are those of the pair with the highest work of separation less the cost of its two cuts, which is the potential's less what the bare slabs gain in DFT. Band edges are those of the unstrained bulk crystals in HSE06, plus any spin–orbit shift from r²SCAN in VASP, lined up by the atoms' potentials in each slab's middle, and followed to the interface along any field there.", "check_against_measurements": {"summary": "The barriers were compared with published measurements on 249 pairs, whatever face was measured and with a pair's two barriers related by its measured gap, and were 0.45 eV off for electrons and 0.53 for holes (root mean square), with the largest misses on wide gaps. Their differences between two substrates under one metal beat predicting none, though for electrons only narrowly without the gaps of over 5 eV, but those between two metals on one substrate didn't: they were 0.44 eV off against 0.38, though 70% of those measured at 0.2 eV or more had the right sign. The works were compared with those of 62 pairs, mostly from liquid drops on ceramics or glass and then raised by 28% (the median by which the solid metals' calculated surface energies exceed their liquids' measured surface tensions), and were 0.76 J/m² too high on average, most of all on nitrides, SiC and diamond, and their differences were worse than predicting none (1.04 against 0.54 J/m²). The dipole is unchecked. Where two metals' barriers were calculated to differ by 0.65 eV or more, the measured difference was typically a third of that, so a ranking of metals is the calculation's, and may not hold in real contacts. The 25 electron barriers that were calculated at 0.6 eV or less, with 1.5 eV or more for holes, were 0.5 eV too low on average. About a fifth of the library was added after this comparison: most of its magnets, ordered alloys and semimetals, every crystal of over 24 atoms, and those with Pr, Nd or a noble gas. Eleven electron barriers with those metals, seven of them Cr's, were then 0.77 eV off, or 0.43 without Cr on BN, which was 2.2 eV too low. Three more were stopped unfinished.", "properties": {"electron barrier": {"bar": "missed, with an error in a change of substrate of 0.63 eV, against a bar of 0.40 and 1.31 for predicting no change", "least_change_taken_as_resolved": "0.65 eV"}, "hole barrier": {"bar": "missed, with an error in a change of substrate of 0.80 eV, against a bar of 0.40 and 1.71 for predicting no change", "least_change_taken_as_resolved": "0.8 eV"}}, "failed": {"a barrier's change between two metals on one substrate": "an error of 0.44 eV, against a bar of 0.40 and 0.38 for predicting no change", "work of separation": "an error in a change of 1.04 J/m², against a bar of 0.45 and 0.54 for predicting no change"}}, "known_limit": "Against measurements of liquid metals on crystals with a gap, this method's works of separation did worse than predicting no change. They are those of ideal, clean faces, and can be many times the measured ones, above all on diamond, SiC and nitrides.", "warnings": ["Under this face, CdZnTe₂'s ordered cell has planes with unlike shares of Cd and Zn, where a random alloy's are alike. So its bare levels and the values belong to this ordering and ending, and needn't be the alloy's.", "CdZnTe₂ is a small ordered cell, which stands for a crystal whose mixed atoms are usually disordered. Its gap and band edges may differ from a random one's by a few tenths of an eV.", "Nothing tests how far the two crystals would react in time, or whether this interface could be grown. Other faces, endings or oxygen contents can give very different values."], "substrate": {"formula": "CdZnTe2", "space_group": "P-4m2", "lattice_lengths_A": [4.431, 4.431, 6.381], "face": "(100)", "cells_in_the_ending": 1, "outer_planes_before_relaxing": "CdTe, ZnTe at 2.2 Å", "on_the_relaxed_bare_face": "each element's outermost atom lies at a depth of 0.0 Å for Te, 0.7 Å for Cd and 2.3 Å for Zn", "hse06_gap_eV": 1.53, "r2scan_rvv10_gap_without_spin_orbit_coupling_eV": 1.36, "spin_orbit_coupling_included": true, "bare_ionisation_energy_eV": 5.32, "bare_electron_affinity_eV": 3.79}, "film": {"formula": "Pt2Ge3", "space_group": "Pnma", "lattice_lengths_A": [16.372, 3.434, 6.205], "face": "(100)", "cells_in_the_ending": 1, "outer_planes_before_relaxing": "Pt, Ge at 1.0 Å, Ge at 1.6 Å, Pt at 2.6 Å", "on_the_relaxed_bare_face": "each element's outermost atom lies at a depth of 0.0 Å for Pt and 0.5 Å for Ge", "note": "The lattice lengths are the unstrained crystal's, and the bare levels the strained film's.", "bare_work_function_eV": 4.71}, "fit": "4 cells of Pt₂Ge₃(100) on 3 of CdZnTe₂(100), with [001] along [001], in 84.8 Å² and 140 atoms; the film is strained by +2.8% and −3.2% in the plane and +0.5% along its normal", "values": {"electron_barrier_eV": 1.04, "hole_barrier_eV": 0.49, "work_of_separation_J_per_m2": 1.29, "shortest_distance_across_A": 2.64, "interface_dipole_eV": -0.12}, "standard_errors": {}, "definitions": {"electron_barrier_eV": "The substrate's conduction edge less the Fermi level.", "hole_barrier_eV": "The Fermi level less the substrate's valence edge.", "work_of_separation_J_per_m2": "The energy to part the interface into two relaxed slabs, with the film still strained.", "shortest_distance_across_A": "The shortest distance between an atom of the substrate and one of the film.", "interface_dipole_eV": "How far joining raises the film's levels against the substrate's, from where a common vacuum level puts them."}, "search": ["the learned potential PET-MAD, with D3's dispersion, relaxed 64 placings of 4 pairs of endings, and has a work of separation of 1.27 J/m² for this one", "CdZnTe₂ ends, before relaxing and in one cell of its face, in CdTe, ZnTe at 2.2 Å", "Pt₂Ge₃ ends, before relaxing and in one cell of its face, in Pt, Ge at 1.0 Å, Ge at 1.6 Å, Pt at 2.6 Å", "CdZnTe₂'s indices are on its ordered cell's axes, and its (100) is the (110) face of its parent zincblende"], "other_endings": ["in the same DFT with CdZnTe₂ ending in ZnTe, CdTe at 2.2 Å, which ranks 0.20 J/m² behind: electron barrier 0.52 eV, hole barrier 1.01 eV, dipole +0.31 eV and work of separation 1.08 J/m², with a bare ionisation energy of 5.42 eV for CdZnTe₂ and Ge–Zn nearest across (its joined cell's furthest atom, of Zn, moved 1.71 Å; less sure, for a rearranged joined cell)", "in the same DFT with CdZnTe₂ ending in ZnTe, CdTe at 2.2 Å and Pt₂Ge₃ ending in Ge, Ge at 0.7 Å, Pt₂ at 1.8 Å, Ge at 3.0 Å, which ranks 0.46 J/m² behind: electron barrier 0.66 eV, hole barrier 0.87 eV, dipole +0.27 eV and work of separation 0.82 J/m², with a bare ionisation energy of 5.42 eV for CdZnTe₂, a bare work function of 4.82 eV for Pt₂Ge₃ and Ge–Zn nearest across (its joined cell's furthest atom, of Zn, moved 0.48 Å)"], "bonding": "shortest distance across 2.64 Å (Ge–Cd, the film's atom first); contacts within 1.17 times their covalent radii and 0.7 Å of both atoms' shortest: Ge–Cd 4.7 per nm² at 2.64–2.99 Å, Pt–Te 4.7 per nm² at 2.68–2.81 Å, Pt–Cd 3.5 per nm² at 2.97–3.21 Å", "structure": {"cell_A": [[0.0, 6.381, 0.0], [-13.292, 0.0, 0.0], [0.0, 0.0, 50.4]], "symbols": "Zn Te Cd Te Zn Te Cd Te Zn Te Cd Te Zn Te Cd Te Zn Te Cd Te Zn Te Cd Te Zn Te Cd Te Zn Te Cd Te Zn Te Cd Te Zn Te Cd Te Zn Te Cd Te Zn Te Cd Te Zn Te Cd Te Zn Te Cd Te Zn Te Cd Te Ge Ge Pt Pt Ge Ge Pt Ge Ge Pt Ge Ge Pt Pt Ge Ge Pt Ge Ge Pt Ge Ge Pt Pt Ge Ge Pt Ge Ge Pt Ge Ge Pt Pt Ge Ge Pt Ge Ge Pt Ge Ge Pt Pt Ge Ge Pt Ge Ge Pt Ge Ge Pt Pt Ge Ge Pt Ge Ge Pt Ge Ge Pt Pt Ge Ge Pt Ge Ge Pt Ge Ge Pt Pt Ge Ge Pt Ge Ge Pt", "substrate_atoms": 60, "positions_from_the_learned_potential_A": [[-6.65, 2.78, 7.38], [-8.86, 1.64, 6.59], [-8.86, 0.09, 8.94], [-6.65, 4.72, 9.11], [-6.65, 3.19, 11.26], [-8.86, 1.73, 11.26], [-8.86, 0.0, 13.48], [-6.65, 4.65, 13.48], [-6.65, 3.19, 15.69], [-8.86, 1.73, 15.69], [-8.86, 0.0, 17.91], [-6.65, 4.65, 17.91], [-6.65, 3.19, 20.12], [-8.86, 1.73, 20.12], [-8.85, 6.38, 22.34], [-6.64, 4.67, 22.31], [-6.67, 3.29, 24.56], [-8.85, 1.79, 24.52], [-8.96, 0.55, 27.02], [-6.77, 4.87, 26.73], [-2.22, 2.78, 7.38], [-4.43, 1.64, 6.59], [-4.43, 0.09, 8.94], [-2.22, 4.72, 9.11], [-2.22, 3.19, 11.26], [-4.43, 1.73, 11.26], [-4.43, 0.0, 13.48], [-2.22, 4.65, 13.48], [-2.22, 3.19, 15.69], [-4.43, 1.73, 15.69], [-4.43, 0.0, 17.91], [-2.22, 4.65, 17.91], [-2.22, 3.19, 20.12], [-4.43, 1.73, 20.12], [-4.44, 0.01, 22.34], [-2.22, 4.66, 22.33], [-2.24, 3.09, 24.45], [-4.5, 1.7, 24.59], [-4.4, 0.15, 26.94], [-2.3, 4.39, 26.73], [-11.08, 2.78, 7.38], [-0.0, 1.64, 6.59], [-13.29, 0.09, 8.94], [-11.08, 4.72, 9.11], [-11.08, 3.19, 11.26], [0.0, 1.73, 11.26], [0.0, 0.0, 13.48], [-11.08, 4.65, 13.48], [-11.08, 3.19, 15.69], [0.0, 1.73, 15.69], [0.0, 0.0, 17.91], [-11.08, 4.65, 17.91], [-11.08, 3.19, 20.12], [0.0, 1.73, 20.12], [-0.0, 0.02, 22.35], [-11.09, 4.68, 22.3], [-11.05, 3.25, 24.51], [-13.26, 1.71, 24.61], [-0.01, 6.25, 26.75], [-10.91, 4.71, 26.72], [-3.81, 5.06, 43.81], [-2.15, 1.81, 43.21], [-2.15, 5.83, 42.03], [-3.81, 3.31, 41.92], [-3.81, 1.04, 40.88], [-2.14, 4.08, 40.13], [-2.15, 0.1, 39.16], [-2.15, 2.43, 38.23], [-3.81, 5.62, 37.53], [-3.81, 3.29, 36.57], [-3.81, 0.9, 35.63], [-2.15, 4.25, 34.92], [-2.15, 0.16, 33.88], [-3.83, 2.7, 33.64], [-3.82, 5.01, 32.52], [-2.12, 1.93, 31.97], [-1.98, 5.97, 30.96], [-2.14, 3.61, 30.15], [-3.8, 0.47, 29.54], [-3.67, 2.67, 28.54], [-7.13, 5.06, 43.81], [-5.47, 1.81, 43.21], [-5.47, 5.83, 42.03], [-7.13, 3.31, 41.92], [-7.13, 1.04, 40.88], [-5.47, 4.08, 40.13], [-5.47, 0.1, 39.16], [-5.47, 2.43, 38.23], [-7.14, 5.62, 37.53], [-7.13, 3.29, 36.57], [-7.14, 0.9, 35.63], [-5.47, 4.25, 34.92], [-5.47, 0.16, 33.88], [-7.13, 2.66, 33.67], [-7.14, 4.94, 32.68], [-5.5, 1.93, 31.91], [-5.62, 5.89, 30.93], [-5.42, 3.54, 29.96], [-7.13, 0.58, 29.32], [-7.08, 2.78, 28.37], [-10.45, 5.06, 43.81], [-8.79, 1.81, 43.21], [-8.79, 5.83, 42.03], [-10.45, 3.31, 41.92], [-10.45, 1.04, 40.88], [-8.79, 4.08, 40.13], [-8.8, 0.1, 39.16], [-8.8, 2.43, 38.23], [-10.46, 5.62, 37.53], [-10.46, 3.29, 36.57], [-10.46, 0.9, 35.63], [-8.8, 4.25, 34.92], [-8.8, 0.16, 33.88], [-10.46, 2.7, 33.63], [-10.45, 4.99, 32.5], [-8.78, 1.92, 31.9], [-8.65, 5.87, 30.92], [-8.77, 3.53, 29.94], [-10.46, 0.54, 29.59], [-10.51, 2.69, 28.49], [-0.48, 5.06, 43.81], [-12.11, 1.81, 43.21], [-12.12, 5.83, 42.03], [-0.48, 3.31, 41.92], [-0.49, 1.04, 40.88], [-12.11, 4.08, 40.13], [-12.12, 0.1, 39.16], [-12.12, 2.43, 38.23], [-0.49, 5.62, 37.53], [-0.49, 3.29, 36.57], [-0.49, 0.9, 35.63], [-12.12, 4.25, 34.92], [-12.12, 0.16, 33.88], [-0.47, 2.67, 33.69], [-0.47, 4.96, 32.69], [-12.14, 1.94, 31.91], [-12.28, 5.91, 30.94], [-12.22, 3.55, 29.97], [-0.48, 0.53, 29.24], [-0.66, 2.8, 28.45]], "relaxed_positions_A": [[-6.65, 2.78, 7.38], [-8.86, 1.64, 6.59], [-8.86, 0.09, 8.94], [-6.65, 4.72, 9.11], [-6.65, 3.19, 11.26], [-8.86, 1.73, 11.26], [-8.86, 0.0, 13.48], [-6.65, 4.65, 13.48], [-6.65, 3.19, 15.69], [-8.86, 1.73, 15.69], [-8.86, 0.0, 17.91], [-6.65, 4.65, 17.91], [-6.65, 3.19, 20.12], [-8.86, 1.73, 20.12], [-8.85, 6.35, 22.32], [-6.64, 4.64, 22.32], [-6.67, 3.26, 24.58], [-8.84, 1.74, 24.49], [-9.01, 0.62, 27.05], [-6.77, 4.87, 26.72], [-2.22, 2.78, 7.38], [-4.43, 1.64, 6.59], [-4.43, 0.09, 8.94], [-2.22, 4.72, 9.11], [-2.22, 3.19, 11.26], [-4.43, 1.73, 11.26], [-4.43, 0.0, 13.48], [-2.22, 4.65, 13.48], [-2.22, 3.19, 15.69], [-4.43, 1.73, 15.69], [-4.43, 0.0, 17.91], [-2.22, 4.65, 17.91], [-2.22, 3.19, 20.12], [-4.43, 1.73, 20.12], [-4.44, -0.02, 22.33], [-2.21, 4.63, 22.34], [-2.22, 3.03, 24.44], [-4.49, 1.66, 24.58], [-4.35, 0.17, 26.96], [-2.29, 4.3, 26.73], [-11.08, 2.78, 7.38], [-0.0, 1.64, 6.59], [-13.29, 0.09, 8.94], [-11.08, 4.72, 9.11], [-11.08, 3.19, 11.26], [0.0, 1.73, 11.26], [0.0, 0.0, 13.48], [-11.08, 4.65, 13.48], [-11.08, 3.19, 15.69], [0.0, 1.73, 15.69], [0.0, 0.0, 17.91], [-11.08, 4.65, 17.91], [-11.08, 3.19, 20.12], [0.0, 1.73, 20.12], [-0.0, -0.0, 22.33], [-11.09, 4.66, 22.3], [-11.05, 3.18, 24.49], [-13.25, 1.63, 24.61], [-0.02, 6.2, 26.81], [-10.9, 4.67, 26.67], [-3.8, 5.11, 43.83], [-2.14, 1.87, 43.23], [-2.14, 5.88, 42.05], [-3.8, 3.37, 41.94], [-3.8, 1.09, 40.9], [-2.14, 4.14, 40.16], [-2.15, 0.16, 39.19], [-2.15, 2.48, 38.25], [-3.81, 5.67, 37.55], [-3.81, 3.35, 36.6], [-3.81, 0.96, 35.65], [-2.15, 4.3, 34.94], [-2.15, 0.21, 33.9], [-3.83, 2.74, 33.66], [-3.82, 5.06, 32.56], [-2.12, 2.0, 31.97], [-2.0, 6.03, 30.99], [-2.15, 3.69, 30.16], [-3.82, 0.54, 29.56], [-3.68, 2.72, 28.57], [-7.13, 5.11, 43.83], [-5.47, 1.87, 43.23], [-5.47, 5.88, 42.05], [-7.13, 3.37, 41.94], [-7.13, 1.09, 40.9], [-5.46, 4.14, 40.16], [-5.47, 0.16, 39.19], [-5.47, 2.48, 38.25], [-7.13, 5.67, 37.55], [-7.13, 3.35, 36.6], [-7.13, 0.96, 35.65], [-5.47, 4.3, 34.94], [-5.47, 0.21, 33.9], [-7.11, 2.71, 33.71], [-7.13, 4.98, 32.7], [-5.5, 1.97, 31.92], [-5.6, 5.93, 30.96], [-5.45, 3.6, 29.98], [-7.15, 0.65, 29.38], [-7.13, 2.83, 28.41], [-10.45, 5.11, 43.83], [-8.79, 1.87, 43.23], [-8.79, 5.88, 42.05], [-10.45, 3.37, 41.94], [-10.45, 1.09, 40.9], [-8.79, 4.14, 40.16], [-8.79, 0.16, 39.19], [-8.79, 2.48, 38.25], [-10.45, 5.67, 37.55], [-10.45, 3.35, 36.6], [-10.45, 0.96, 35.65], [-8.79, 4.3, 34.94], [-8.79, 0.21, 33.9], [-10.47, 2.73, 33.68], [-10.46, 5.03, 32.57], [-8.78, 1.99, 31.95], [-8.69, 5.95, 30.97], [-8.79, 3.62, 30.02], [-10.44, 0.63, 29.6], [-10.48, 2.75, 28.5], [-0.48, 5.11, 43.83], [-12.11, 1.87, 43.23], [-12.11, 5.88, 42.05], [-0.48, 3.37, 41.94], [-0.48, 1.09, 40.9], [-12.11, 4.14, 40.16], [-12.12, 0.16, 39.19], [-12.12, 2.48, 38.25], [-0.49, 5.67, 37.55], [-0.49, 3.35, 36.6], [-0.49, 0.96, 35.65], [-12.12, 4.3, 34.94], [-12.12, 0.21, 33.9], [-0.46, 2.72, 33.72], [-0.47, 5.01, 32.71], [-12.13, 1.99, 31.93], [-12.23, 5.95, 30.97], [-12.17, 3.62, 30.0], [-0.46, 0.62, 29.29], [-0.63, 2.87, 28.49]], "largest_force_eV_per_A": 0.027}, "run_times": ["structure search with the learned potential PET-MAD and D3 (140 atoms): 347 s on 16 vCPUs (AMD EPYC).", "r²SCAN+rVV10 potentials and edges of a bulk crystal in our DFT code (4 atoms): 5 s on 16 vCPUs (AMD EPYC).", "HSE06 band edges of a bulk crystal in our DFT code (4 atoms): 8 s on 16 vCPUs (AMD EPYC).", "r²SCAN+rVV10 relaxation of a slab in our DFT code, 7 runs (60 to 140 atoms): 86 to 1,619 s each on 16 vCPUs (Intel Xeon).", "r²SCAN+rVV10 single point of a slab in our DFT code, 3 runs (140 atoms): 418 to 449 s each on 60 vCPUs (Intel Xeon).", "r²SCAN+rVV10 single point of a slab in our DFT code, 4 runs (60 to 80 atoms): 114 to 353 s each on 16 vCPUs (AMD EPYC, Intel Xeon)."]}